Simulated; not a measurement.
{"film": "amorphous In–Ga–Zn oxide (In:Ga:Zn = 1:3:6)", "defect": "an oxygen vacancy", "series": "Oxygen vacancies in amorphous In–Ga–Zn oxide (In:Ga:Zn = 1:3:6), from site to site", "method": "Plane-wave PAW DFT in our DFT code, at the one k-point (¼, ¼, ¼) and at the film's own fixed lattice. r²SCAN found the structures, with the middle of a smooth cutoff at 330 eV in the searches and then at 540 eV. HSE06, DD-PBE0 and HISS are single points at those structures, at 510 eV. DD-PBE0 has 1/ε∞ = 0.288 of exact exchange, by the film's calculated ε∞, and HISS is a double range-separated hybrid. An even number of electrons was relaxed without spin, and then tested for a lower magnetic state in r²SCAN, but in the hybrids only at saddles with a narrow gap. \"HSE06, relaxed\" is no single point, but has each structure converged again in HSE06. At each charge DFT relaxed starting structures about the site, and for a full shell that stayed there a learned potential proposed more. The lowest form at the site was taken, which needn't be the lowest in the cell. Where hops were searched, it then settled, step by step, into any lower minimum that it reaches with its electrons kept, either over less than 0.2 eV or, if that minimum is no hop away, by a way no higher than its lowest hop. Values are for the settled form unless they say otherwise. A vacancy lies at that O site of the perfect film which is left over when all O are matched to those by the least movement, so it can move while trapped electrons stay on some of the same metals. An ionised one often settles at another site, and its main level then includes that move. Annealing, which wasn't done, would let an ionised one find lower sites and the glass close up further about it, and so raise its levels. A hop moves an O or H by over 1.5 Å to another site, or changes what an H is bonded to. It keeps any trapped electrons at every minimum and saddle on its way, and in r²SCAN has a barrier back of at least 0.15 eV. Its barrier is r²SCAN's highest saddle over the start, with no zero-point energy or correction for images. Where it has several, those within 0.1 eV of that one were tested too, and some lower ones, as where its prefactor is large. Its rate adds the waiting time over any of them that lengthens the wait by a quarter or more in some method. An untested one may still be the slowest. A rate is along that one way, and counts no time in any minimum but the start. A hop's end may fall further. A single hop may be undone, so these aren't the activation energies of diffusion. Climbing-image nudged elastic bands (NEBs) ran towards the likeliest neighbouring minima. A saddle was sought at each hump, and any that converged was relaxed down both sides, until saddles, or NEBs with no hump, joined the two ends, or a few rounds had run. The lowest hops found are given, with each sort of end in turn. Rates are from harmonic transition-state theory with quantum modes and no thermal expansion, times Skodje and Truhlar's tunnelling factor for a parabolic barrier. A prefactor is one saddle's rate divided by exp(−barrier/kT), so it includes the zero-point energy, which the barrier leaves out. Every method's rate has r²SCAN's prefactor, in which any other mode within 15 cm⁻¹ of zero counts as 15. The modes are the whole cell's, at the lower cutoff. Structures and charges are r²SCAN's. In, Ga and Zn count as bonded to O within 2.65, 2.35 and 2.5 Å, and to H within 2.45, 2.2 and 2.25. A bond to O is broken or made if it passes that by 0.15 Å on both sides. Coordinates are in Å from the O, the vacant site, the H or the middle of two H.", "film's_making": "The film is modelled by 8 cubic, periodic and stoichiometric cells of 154 atoms, with no surface and no hydrogen of their own. A learned potential cooled each from a melt, at 10 K/ps from 1,900 to 700 K, at no pressure. r²SCAN relaxed the cells to zero pressure, though a cube keeps a shear stress of about 1 GPa, and aged them: it put a vacancy (neutral, and +2) or a proton at each O, or a hydride beside each metal atom, relaxed, undid that and relaxed again, and kept any form that was over 0.04 eV lower with no O–O or metal–metal bond. A wider search can still find lower ones. A sputtered or ALD film isn't made so, and its structure may differ.", "known_errors": "At 34 sites r²SCAN's search was repeated with twice the effort and another seed. Of their 50 lowest barriers, 37 stayed within 0.05 eV. The rest moved by a median of 24%, and three several-fold, mostly as the defect began in another form. At the full cutoff and with opposite finite differences, 12 hops' r²SCAN prefactors moved by 0.08 of a decade (root mean square; 20%), but the harmonic approximation itself wasn't tested. Converged again in cells eight times as large, in r²SCAN at the lower cutoff, 61 barriers moved by 0.10 eV (root mean square; 12% of their mean), and most where the defect rearranges the film widely. Nine more had saddles whose filled level lay over r²SCAN's conduction edge or within 0.3 eV of it, and at least four of those ionised. Even with their electrons kept at the defect, the nine fell by 25% on average (17% in HSE06 at those structures), and two by over 75%. At the same structures, 31 r²SCAN barriers differed in VASP by 0.05 eV (root mean square; 6%). Against the RPA at the same structures, 36 barriers of defects with H were on average 12% lower in r²SCAN, and 7 to 8% in HSE06 and DD-PBE0, while HISS's scattered by 12%. For 24 of bare vacancies, the root mean square difference was 5% in HSE06 and DD-PBE0, 10% in r²SCAN and 14% in HISS. ", "lab_check": "We found no measured barrier or rate that is known to be this defect's, so these values are unchecked. Models of films' anneals and transistors' drift that were built on like calculations have missed their tests against measurements.", "cell": {"atoms": "In7 Ga21 Zn42 O84", "side_Å": 12.38, "film's_density_g/cm³": 5.44}, "site": "cell 2, site 80 (InGaZn2), an O that was chosen at random, apart from its cell's others", "charges": [{"charge": "+2", "start": {"vacant_O_site_in_the_perfect_film,_which_isn't_the_chosen_one": {"its_metals_(and_how_many_O_each_has)": "Zn at 2.01 Å (4 O), Zn at 2.08 Å (5 O), Zn at 2.11 Å (4 O), In at 2.23 Å (6 O)", "Bader_charge_e": -1.27, "electron's_potential_energy_over_the_mean_at_O_eV": 0.45}}, "search": "19 relaxations at neighbouring places, 63 NEBs and 62 saddles", "hops": [{"hop": "the vacancy moves", "saddles_on_the_way": 2, "film's_change": {"furthest_move": "O by 2.02 Å", "move_over_0.5_Å": "7 O, 2 Zn and 1 Ga", "bonds_broken": "1 Ga–O and 3 Zn–O", "bonds_made": "1 Ga–O and 5 Zn–O"}, "saddle": {"its_unstable_mode_moves_most": "O", "moving_O's_metals": "Zn at 1.94 Å (4 O), In at 2.00 Å (4 O), Zn at 2.31 Å (5 O)", "atoms_within_3.5_Å_of_the_moving_O_xyz": "O 0.00 0.00 0.00; Zn -0.30 -1.91 0.02; In -0.65 1.53 -1.12; Zn 0.51 1.51 1.67; Ga 1.11 -0.68 -2.29; O 1.95 1.14 -1.68; O -0.63 2.82 0.53; O 0.14 -2.23 -1.91; O 0.85 -0.02 2.90; O 2.96 -0.76 1.00; Ga 1.66 -1.57 2.27; O 0.92 -2.88 1.22; O -2.11 -2.65 0.36; O -2.45 -1.03 -2.18; O 2.22 2.40 1.16", "imaginary_wavenumber_cm⁻¹": 148}, "end": {"metals_about_the_emptied_site": "GaZn4"}, "end_over_the_start_eV": {"r²SCAN": 0.68, "HSE06": 0.75, "DD-PBE0": 0.8, "HISS": 0.92, "HSE06, relaxed": 0.74}, "barrier_eV": {"r²SCAN": 1.11, "HSE06": 1.19, "DD-PBE0": 1.25, "HISS": 1.42, "HSE06, relaxed": 1.19}, "barrier's_range_across_methods": {"eV": 0.31, "percent_of_their_mean": 25}, "zero-point_change_eV": -0.09, "rates": {"100 °C": {"prefactor_THz": 1100.0, "log10_of_the_rate_per_second": {"r²SCAN": 0.0, "HSE06": -1.0, "DD-PBE0": -1.9, "HISS": -4.2, "HSE06, relaxed": -1.0}, "range_in_decades": 4.2}, "250 °C": {"prefactor_THz": 800.0, "log10_of_the_rate_per_second": {"r²SCAN": 4.2, "HSE06": 3.4, "DD-PBE0": 2.8, "HISS": 1.2, "HSE06, relaxed": 3.5}, "range_in_decades": 3.0}, "400 °C": {"prefactor_THz": 700.0, "log10_of_the_rate_per_second": {"r²SCAN": 6.5, "HSE06": 5.9, "DD-PBE0": 5.5, "HISS": 4.2, "HSE06, relaxed": 6.0}, "range_in_decades": 2.3}}}, {"hop": "the vacancy moves", "saddles_on_the_way": 3, "at_the_highest": "a rearrangement on the way", "film's_change": {"furthest_move": "O by 2.32 Å", "move_over_0.5_Å": "8 O and 2 Zn", "bonds_broken": "1 Ga–O and 5 Zn–O", "bonds_made": "1 Ga–O and 6 Zn–O"}, "saddle": {"its_unstable_mode_moves_most": "O", "moving_O's_metals": "Ga at 1.87 Å (4 O), Zn at 2.00 Å (4 O), Zn at 2.01 Å (4 O), Ga at 2.27 Å (5 O)", "atoms_within_3.5_Å_of_the_moving_O_xyz": "O 0.00 0.00 0.00; Ga 0.13 1.59 -0.97; Zn -0.98 -1.70 -0.39; Zn 0.69 0.33 1.86; Ga -2.01 0.69 0.78; O -1.74 1.48 -1.22; Zn 2.60 0.05 -0.72; O -2.39 -1.14 0.81; O -1.04 0.99 2.39; O 2.45 0.97 1.06; O 1.47 1.17 -2.23; O -0.10 -3.16 0.42; Zn -1.58 0.17 -2.80; O 0.80 3.13 -0.27; O 2.81 -1.70 0.16; O 1.44 -1.29 2.69; Zn 1.48 -2.71 1.35; O -2.05 -1.71 -2.06", "imaginary_wavenumber_cm⁻¹": 131}, "end": {"metals_about_the_emptied_site": "Ga2Zn2"}, "end_over_the_start_eV": {"r²SCAN": 1.03, "HSE06": 1.15, "DD-PBE0": 1.23, "HISS": 1.46, "HSE06, relaxed": 1.15}, "barrier_eV": {"r²SCAN": 1.24, "HSE06": 1.34, "DD-PBE0": 1.41, "HISS": 1.6, "HSE06, relaxed": 1.34}, "barrier's_range_across_methods": {"eV": 0.36, "percent_of_their_mean": 26}, "zero-point_change_eV": -0.08, "rates": {"100 °C": {"prefactor_THz": 100.0, "log10_of_the_rate_per_second": {"r²SCAN": -2.8, "HSE06": -4.1, "DD-PBE0": -5.1, "HISS": -7.6, "HSE06, relaxed": -4.1}, "range_in_decades": 4.8}, "250 °C": {"prefactor_THz": 78.0, "log10_of_the_rate_per_second": {"r²SCAN": 1.9, "HSE06": 0.9, "DD-PBE0": 0.3, "HISS": -1.5, "HSE06, relaxed": 1.0}, "range_in_decades": 3.4}, "400 °C": {"prefactor_THz": 69.0, "log10_of_the_rate_per_second": {"r²SCAN": 4.5, "HSE06": 3.8, "DD-PBE0": 3.3, "HISS": 1.9, "HSE06, relaxed": 3.8}, "range_in_decades": 2.7}}}, {"hop": "the vacancy moves", "saddles_on_the_way": 2, "film's_change": {"furthest_move": "O by 2.56 Å", "move_over_0.5_Å": "7 O, 3 Zn and 2 Ga", "bonds_broken": "1 In–O, 2 Ga–O and 4 Zn–O", "bonds_made": "1 In–O, 2 Ga–O and 6 Zn–O"}, "saddle": {"its_unstable_mode_moves_most": "O", "moving_O's_metals": "Zn at 1.92 Å (4 O), Zn at 2.01 Å (4 O), Zn at 2.28 Å (5 O)", "atoms_within_3.5_Å_of_the_moving_O_xyz": "O 0.00 0.00 0.00; Zn 0.88 1.70 0.01; Zn -0.01 -1.55 -1.29; Zn -2.20 0.14 0.56; Ga 2.03 -1.81 0.54; O -1.97 -1.53 1.52; O 0.38 -0.57 -2.90; Zn -0.52 -1.34 2.70; O -1.99 2.19 1.00; O 1.29 -2.92 -0.70; O -0.16 2.94 -1.41; In 0.16 1.46 -2.93; O 0.81 2.63 1.84; O -1.72 -2.56 -1.30; O 3.21 -0.73 -0.62; O 0.99 -2.47 2.11; O -0.19 0.46 3.44", "imaginary_wavenumber_cm⁻¹": 140}, "end": {"metals_about_the_emptied_site": "InGaZn2"}, "end_over_the_start_eV": {"r²SCAN": 1.16, "HSE06": 1.23, "DD-PBE0": 1.27, "HISS": 1.38, "HSE06, relaxed": 1.23}, "barrier_eV": {"r²SCAN": 1.67, "HSE06": 1.78, "DD-PBE0": 1.85, "HISS": 2.06, "HSE06, relaxed": 1.78}, "barrier's_range_across_methods": {"eV": 0.39, "percent_of_their_mean": 21}, "zero-point_change_eV": -0.08, "rates": {"100 °C": {"prefactor_THz": 300.0, "log10_of_the_rate_per_second": {"r²SCAN": -8.1, "HSE06": -9.6, "DD-PBE0": -10.5, "HISS": -13.4, "HSE06, relaxed": -9.5}, "range_in_decades": 5.3}, "250 °C": {"prefactor_THz": 230.0, "log10_of_the_rate_per_second": {"r²SCAN": -1.7, "HSE06": -2.8, "DD-PBE0": -3.5, "HISS": -5.5, "HSE06, relaxed": -2.8}, "range_in_decades": 3.8}, "400 °C": {"prefactor_THz": 200.0, "log10_of_the_rate_per_second": {"r²SCAN": 1.8, "HSE06": 1.0, "DD-PBE0": 0.4, "HISS": -1.1, "HSE06, relaxed": 1.0}, "range_in_decades": 2.9}}}]}, {"charge": "0", "start": {"vacant_O_site_in_the_perfect_film": {"its_metals_(and_how_many_O_each_has)": "Ga at 1.85 Å (4 O), Zn at 1.96 Å (4 O), Zn at 2.05 Å (4 O), In at 2.63 Å (5 O)", "Bader_charge_e": -1.31, "electron's_potential_energy_over_the_mean_at_O_eV": 0.03}, "trapped_electrons": {"of_the_highest_filled_level": "Ga with 3 O has 17% (and gains 0.69 e), Zn with 3 O has 14% (and gains 0.34 e), Zn with 3 O has 8% (and gains 0.19 e)", "closest_of_those_metals": "Ga–Zn at 2.56 Å, against 2.97 in the perfect film"}}, "search": "12 relaxations at neighbouring places, 10 NEBs and 14 saddles", "ionising": "It can give electrons to the conduction band. In r²SCAN the lowest such way found has its top 0.84 eV over the start. That is only an upper bound, and has no rate, since the band lies well over its true edge at this k-point. That way is lower than any hop that was found at this charge, so in r²SCAN it would probably ionise first.", "hops": [{"hop": "the vacancy moves", "saddles_on_the_way": 1, "film's_change": {"furthest_move": "O by 1.77 Å", "move_over_0.5_Å": "4 O and 1 Ga", "bonds_broken": "2 Ga–O and 2 Zn–O", "bonds_made": "1 Ga–O and 1 Zn–O"}, "saddle": {"its_unstable_mode_moves_most": "Ga", "moving_O's_metals": "Zn at 1.91 Å (4 O), In at 2.04 Å (4 O)", "atoms_within_3.5_Å_of_the_moving_O_xyz": "O 0.00 0.00 0.00; Zn 1.23 -0.27 -1.43; In -1.33 1.33 -0.80; Ga 0.75 -0.09 2.25; Ga -1.10 -2.26 -0.58; O 0.73 -2.36 -0.86; O -2.42 -1.24 0.25; O 2.45 -0.14 1.44; O -0.86 0.64 2.67; O -0.02 1.60 -2.49; O 0.67 -1.95 2.23; Ga 2.92 1.20 0.14; Zn 2.19 -2.17 0.82; Zn 1.63 2.40 -1.71; O -1.50 3.01 0.46; Zn -0.89 2.48 2.29", "imaginary_wavenumber_cm⁻¹": 139}, "end": {"trapped_electrons": {"of_the_highest_filled_level": "Ga with 3 O has 21% (and gains 0.72 e), Zn with 3 O has 15% (and gains 0.34 e)", "closest_of_those_metals": "Ga–Zn at 2.52 Å, against 3.19 in the perfect film"}, "metals_about_the_emptied_site": "InGaZn2"}, "end_over_the_start_eV": {"r²SCAN": 1.01, "HSE06": 1.07, "DD-PBE0": 1.1, "HISS": 1.15, "HSE06, relaxed": 1.07}, "barrier_eV": {"r²SCAN": 1.48, "HSE06": 1.6, "DD-PBE0": 1.66, "HISS": 1.83, "HSE06, relaxed": 1.6}, "barrier's_range_across_methods": {"eV": 0.35, "percent_of_their_mean": 21}, "zero-point_change_eV": -0.06, "rates": {"100 °C": {"prefactor_THz": 860.0, "log10_of_the_rate_per_second": {"r²SCAN": -5.0, "HSE06": -6.7, "DD-PBE0": -7.5, "HISS": -9.7, "HSE06, relaxed": -6.7}, "range_in_decades": 4.7}, "250 °C": {"prefactor_THz": 730.0, "log10_of_the_rate_per_second": {"r²SCAN": 0.6, "HSE06": -0.6, "DD-PBE0": -1.2, "HISS": -2.7, "HSE06, relaxed": -0.5}, "range_in_decades": 3.4}, "400 °C": {"prefactor_THz": 690.0, "log10_of_the_rate_per_second": {"r²SCAN": 3.8, "HSE06": 2.9, "DD-PBE0": 2.4, "HISS": 1.2, "HSE06, relaxed": 2.9}, "range_in_decades": 2.6}}}]}], "note_on_the_runs": "A run of rough relaxations has up to four, with the time of all and the steps of the longest.", "run_times": ["rough r²SCAN relaxations of a search, in our DFT code, 9 runs (153 atoms): 150 to 271 s each on 8 vCPUs (AMD EPYC).", "rough r²SCAN bands, with their saddles and descents, in our DFT code, 73 runs (153 atoms): 73 to 4,262 s each on 8 vCPUs (AMD EPYC, Intel Xeon).", "r²SCAN saddle search and single point, in our DFT code, 5 runs (153 atoms): 153 to 258 s each on 8 vCPUs (AMD EPYC).", "single points in HSE06, DD-PBE0, HISS, with the search for lower states, in our DFT code, 8 runs (153 atoms): 37 to 95 s each on one H100.", "HSE06 saddle search and single point, in our DFT code, 4 runs (153 atoms): 26 to 31 s each on one H100.", "r²SCAN relaxation and single point, in our DFT code, 4 runs (153 atoms): 128 to 460 s each on 8 vCPUs (AMD EPYC, Intel Xeon).", "HSE06 relaxation and single point, in our DFT code, 4 runs (153 atoms): 22 to 28 s each on one H100.", "the whole cell's rough r²SCAN force constants, by finite differences, in our DFT code, 7 runs (153 atoms): 136 to 158 s each on one H100.", "single points in r²SCAN, HSE06, DD-PBE0, HISS, with the search for lower states, in our DFT code, 2 runs (153 atoms): 38 to 40 s each on one H100."]}